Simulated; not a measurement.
{"formula": "AlPoBr", "space_group": "P2_1/c", "property": "band gap", "method": {"name": "HSE06, without phonons or spin–orbit coupling, but for the values that name the coupling", "program": "dft", "known_error": "We have no test against measurement on compounds of Po or At, and in our tests on 56 of Tl, Pb or Bi, HSE06 without spin–orbit coupling missed the measured gap by 0.5 eV on average, and was usually too wide."}, "notes": ["The change that spin–orbit coupling makes to the gap is from HSE06 made self-consistent with it.", "In our tests on 16 gaps under 4 eV, HSE06 with the coupling was 0.2 eV narrower than measured on average, and it can be 1 eV narrower in an ionic crystal.", "The remaining notes are on the crystal's structure and ground state.", "Rough estimates, from structures that learned potentials relaxed, put some other structures of this formula higher, and DFT didn't calculate them.", "Nearly all the compounds of Po from which the hull is built are copies of like elements' compounds, so a missing competing phase is likelier than usual."], "structure": {"cell": {"a": 7.622, "b": 7.354, "c": 8.114, "beta": 117.25}, "sites": [["Al", "4e", 0.0502, 0.1973, 0.4092], ["Po", "4e", 0.1928, 0.6492, 0.9258], ["Br", "4e", 0.328, 0.1337, 0.0868]], "relaxed_in": "r²SCAN+rVV10", "starting_structure": "a guess, made by putting other elements into another crystal's structure, with its cell estimated from like compounds, by learned potentials and a fit to DFT's volumes"}, "values": {"band_gap_eV": 3.06, "gap_type": "direct", "valence_top_at": "Γ", "conduction_bottom_at": "Γ", "least_direct_gap_eV": 3.06, "band_gap_with_spin_orbit_eV": 2.44, "gap_type_with_spin_orbit": "indirect, but nearly direct", "least_direct_gap_with_spin_orbit_eV": 2.47}, "ground_state": {"method": "r²SCAN+rVV10", "program": "dft", "energy_above_hull_meV_per_atom": 0, "band_gap_eV": 2.74, "band_gap_with_spin_orbit_eV": 2.17, "magnetic_order": "none"}, "run_times": {"this_property": ["HSE06 single point with band energies, 2 runs (12 atoms): 24 s (12 k-points, bands at 1 k-point) and 57 s (3×3×3 k-mesh, bands at 8 k-points) on 16 vCPUs (Intel Xeon).", "HSE06+SOC single point with band energies (12 atoms, 12 k-points, bands at 1 k-point): 1.7 min on 32 vCPUs (AMD EPYC).", "Together these used 77 vCPU-minutes."]}}